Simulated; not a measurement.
{"series": "Local modes of C_i in germanium, by charge", "what_changes": "the charge", "about": "These values are gathered from the members' own records, and the series may have further members that aren't given here. A pair of members is compared in the methods that have both. The methods disagree on it if two put it in opposite orders, each by more than any stated margin, and it's otherwise too close to tell if one is within that margin. Signs are counted likewise. A percentage is null where the mean size is within the margin. Agreement between methods doesn't show that they're right.", "quantities": [{"quantity": "the harmonic wavenumber of the highest local vibrational mode of the defect's light atoms and their neighbours, in cm⁻¹", "methods_and_checks": ["Plane-wave PAW DFT in VASP, by finite displacements, in cells of 64 to 224 sites. Each method relaxes the defect itself, on one fixed lattice. A mode counts as local only outside the host's phonon bands, so a defect with none may still vibrate faster than one whose mode lies in a gap between them. Another method's value is for the mode that is highest in r²SCAN, though it may not be that method's own highest. It's r²SCAN's value times their ratio, which may be from a smaller cell or fewer k-points. A small v is a vacancy. For modes of heavier atoms, r²SCAN passed a check against 45 measured lines in semiconductors, with none in an oxide. It found no mode for one. Its harmonic values of the rest were 2.0% off on average and 9% at worst, and its changes between defects in one host were 8% off, with the right sign in 269 of the 270 that were over 3%. HSE06 was about 2% off, and PBEsol and RPBE 3 to 4% too low."], "members": [{"member": "0", "note": "In r²SCAN it lies 153% above the host's phonon bands. The light atom with the largest share is C (88%), which is nearest to Ge at 1.84 Å and Ge at 1.93 Å. Its spin is undecided.", "r²SCAN": 750.0, "HSE06": 767.0, "PBEsol": 720.0, "RPBE": 706.0}, {"member": "+1", "note": "In r²SCAN it lies 154% above the host's phonon bands. The light atom with the largest share is C (90%), which is nearest to Ge at 1.85 Å and Ge at 1.94 Å.", "r²SCAN": 753.0, "HSE06": 771.0, "PBEsol": 732.0, "RPBE": 734.0}], "agreement": {"margin": 10.0, "all methods": {"on_each_member's_sign": {"agree": 2, "disagree": 0}, "on_each_pair's_order": {"agree": 0, "disagree": 0, "too_close_to_tell": 1}}, "HSE06 against r²SCAN": {"on_each_member's_sign": {"agree": 2, "disagree": 0}, "on_each_pair's_order": {"agree": 0, "disagree": 0, "too_close_to_tell": 1}, "mean_difference": 17.5, "mean_absolute_difference_as_percent_of_the_mean_size": 2.3, "mean_absolute_difference_in_changes_between_members_as_percent_of_their_mean_size": null}, "PBEsol against r²SCAN": {"on_each_member's_sign": {"agree": 2, "disagree": 0}, "on_each_pair's_order": {"agree": 0, "disagree": 0, "too_close_to_tell": 1}, "mean_difference": -25.5, "mean_absolute_difference_as_percent_of_the_mean_size": 3.4, "mean_absolute_difference_in_changes_between_members_as_percent_of_their_mean_size": null}, "RPBE against r²SCAN": {"on_each_member's_sign": {"agree": 2, "disagree": 0}, "on_each_pair's_order": {"agree": 0, "disagree": 0, "too_close_to_tell": 1}, "mean_difference": -31.5, "mean_absolute_difference_as_percent_of_the_mean_size": 4.2, "mean_absolute_difference_in_changes_between_members_as_percent_of_their_mean_size": null}}}]}